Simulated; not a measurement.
{"what": "the Ge 2p XPS line, atom by atom", "series": ["the Ge 2p line in this stack, by the atom's bonds and depth, with typical atoms of the commonest and the most unlike bondings", "the core lines of SiO₂ on Si(110) and of stacks of the same bonding, by the channel's share of Ge"], "stack": "SiO₂ on strained Si₀.₇₅Ge₀.₂₅(110)", "model": "The clean cell has 231 atoms and is 10.9 × 11.5 Å in the plane. It repeats 19 Å of Si₀.₇₅Ge₀.₂₅ and 12 Å of amorphous SiO₂, with no vacuum. In the plane the Si₀.₇₅Ge₀.₂₅ has r²SCAN's lattice constant of Si (a = 5.444 Å). The alloy has its share of Ge in each plane, at random, but its atoms that bond to the film's anions are all Si, and so are those that bear H. Its band edges are those of a 16-atom cell, which in r²SCAN lay within 0.06 eV (about 10% of the gap) of the mean of six random 64-atom ones. The film is one small, fully bonded network of about 2.3 g/cm³, which stands in for the glass. The channel's atoms with one, two and three bonds to O number 10, 1 and 0 at interface 1, and 10, 0 and 0 at interface 2. The cell has the bonds of a model of SiO₂ on Si(110). That is one of 48 networks that were annealed by switching bonds under a model of springs, with six H atoms on chosen sorts of site. The learned potential PET-MAD relaxed the lowest, and r²SCAN chose among eight for a low energy, a clean gap, a small field in the channel and a usual density. The cell was aged until 47 anneals and pushes with PET-MAD proposed nothing that r²SCAN put 0.01 eV lower. r²SCAN then relaxed its atoms and its period. A real interface has many local structures, and this is only one.", "method": "XPS binding energies by ΔSCF in VASP 6.6.1, with plane waves to 420 eV and PAW potentials, in the screened hybrid HSE06, the meta-GGA r²SCAN and the GGA PBEsol, each self-consistent. A binding energy is the total energy with one core electron taken from one atom, less the ground state's, with the atoms held. The valence electrons relax about the hole. The hole is spherical and has no spin, and the other core electrons are frozen, so there are no multiplets, spin–orbit splittings, satellites or widths. The structures were relaxed beforehand in our DFT code's HSE06. The runs have the one k-point (¼, ¼, ¼). The electron leaves the cell, and the hole's periodic images are removed by this study's own solution of Komsa and Pasquarello's model, with the layers' calculated optical permittivities. That leaves a lone hole at its nearest interface, with the thick layer on each side going on for ever, and with any layer of under 8.5 Å between them as it is. No layer has free carriers. The PAW files are Ge_d_GW, H, O and Si_GW. VASP's warning from BRMIX comes once, as a charged cell's run starts from neutral atoms' densities, and is harmless there. Where mixing didn't settle, a run went on by direct minimisation, and any error from FEXCP is that first try's.", "known_errors": "Against measurements, this study's HSE06 values (r²SCAN's at metals) were off on average by 0.32 eV (28.4%) in 55 shifts of atoms at interfaces or defects (with the right sign in 50 of the 51 of 0.3 eV or more), 0.33 eV (12.1%) in 16 shifts between layers (with the right sign in 16 of the 16 of 0.3 eV or more) and 0.42 eV (42% of a typical shift of 1 eV) in 38 lines counted from another element's or from a metal's Fermi level. Our marks are 25% with nine right signs in ten for each of the first two groups, and 0.5 eV for the third. By those, the first misses. Without GeO₂'s values, whose miss led us to change Ge's PAW file, the first group was 0.29 eV (26.6%) off, and the first misses. 49 more measured values have no calculated one. A measured peak's assignment to a bonding is itself often inferred, and some were measured on another shell, as Ga's and Ge's 3d. Of the shifts in the first two groups, Ge's 5 were 0.70 eV (39%) off, too small. As a test of the frozen core, HSE06's shifts between gas molecules were set against all-electron ΔSCF in PySCF: Ge 2p was, on average over 4 shifts, 0.04 eV (1%) too large. In r²SCAN, a cell of twice the area moved six shifts in three clean stacks by up to 0.04 eV (4% of a shift of 1 eV), and a 4 × 4 mesh of k-points by up to 0.01. A shift between two layers includes this model's interface dipole. Its error can only be judged from the band offsets, which have the functional's own error too.", "conventions": "A shift is positive where the binding energy is higher, and counts from a layer's mean line in the clean stack: Ge 2p from that of the Si₀.₇₅Ge₀.₂₅. A mean line is that of the layer's regular inner atoms, with their mean initial state and the mean screening of up to three of them. A shift's initial-state part is that of the core's Kohn–Sham level in the ground state, and its final-state part is the rest, which comes from how the hole is screened. Each binding energy is calculated as a difference from the same line in a gas. A shift uses no measured value. The valence edge of Si₀.₇₅Ge₀.₂₅ is its bulk's, at the layer's middle in the clean stack, in each functional's own bands, and a crystal's includes spin–orbit coupling. Its distance from this cell's last filled level is our DFT code's, with r²SCAN's for PBEsol. A measurement from the Fermi level is higher by that level's height over the edge. An IAO charge is an atom's charge in our DFT code's intrinsic atomic orbitals, in HSE06, without the hole. Atoms keep their numbers in the clean stack. A depth counts from the plane that divides two layers, which an interface's own atoms can lie on either side of. Both interfaces are strained Si₀.₇₅Ge₀.₂₅(110) under SiO₂.", "mean_lines": [{"line": "Ge 2p", "layer": "Si₀.₇₅Ge₀.₂₅", "inner_atoms": 18, "of_which_a_hole_counts_in_the_mean": 1, "shift_eV": "the zero", "Ge 2p binding energy from the valence edge of Si₀.₇₅Ge₀.₂₅, less that of gaseous GeH₄ from the vacuum, eV": {"HSE06": -7.93, "r²SCAN": -7.8, "PBEsol": -7.56}, "standard_deviation_of_their_initial_state_shifts_in_PBEsol_eV": 0.03, "slope_of_the_layer's_initial_state_shifts_along_z_in_PBEsol_eV_per_nm": 0.01, "part of the line that is screening by the other layers, in the continuum model, eV": 0.02}], "atoms_with_a_hole": [{"atom": "Ge69", "place": "8.7 Å into the Si₀.₇₅Ge₀.₂₅ from interface 1", "bonds_angstrom": {"Si71": 2.385, "Si65": 2.386, "Ge58": 2.433, "Ge81": 2.435}, "iao_charge": -0.04, "Ge 2p shift, eV": {"HSE06": 0.03, "r²SCAN": 0.03, "PBEsol": 0.03}, "parts_of_PBEsol's_shift_eV": {"initial_state": 0.05, "final_state": -0.02}}, {"atom": "Ge78", "place": "6.8 Å into the Si₀.₇₅Ge₀.₂₅ from interface 1", "bonds_angstrom": {"Si66": 2.379, "Si75": 2.388, "Si79": 2.388, "Ge87": 2.439}, "iao_charge": -0.06, "Ge 2p shift, eV": {"HSE06": 0.03, "r²SCAN": 0.03, "PBEsol": 0.03}, "parts_of_PBEsol's_shift_eV": {"initial_state": 0.03, "final_state": 0.0}}, {"atom": "Ge101", "place": "2.9 Å into the Si₀.₇₅Ge₀.₂₅ from interface 1", "bonds_angstrom": {"Si98": 2.394, "Si102": 2.401, "Si112": 2.411, "Ge89": 2.412}, "iao_charge": -0.12, "Ge 2p shift, eV": {"HSE06": 0.0, "r²SCAN": 0.0, "PBEsol": 0.0}, "parts_of_PBEsol's_shift_eV": {"initial_state": -0.03, "final_state": 0.03}}, {"atom": "Ge24", "place": "2.8 Å into the Si₀.₇₅Ge₀.₂₅ from interface 2", "bonds_angstrom": {"Si34": 2.35, "Si2": 2.352, "Si18": 2.367, "Si14": 2.369}, "iao_charge": -0.1, "Ge 2p shift, eV": {"HSE06": -0.12, "r²SCAN": -0.11, "PBEsol": -0.11}, "parts_of_PBEsol's_shift_eV": {"initial_state": -0.15, "final_state": 0.04}}, {"atom": "Ge52", "place": "8.5 Å into the Si₀.₇₅Ge₀.₂₅ from interface 2", "bonds_angstrom": {"Si51": 2.38, "Si56": 2.391, "Si43": 2.399, "Si61": 2.401}, "iao_charge": -0.09, "Ge 2p shift, eV": {"HSE06": 0.0, "r²SCAN": 0.0, "PBEsol": 0.0}, "parts_of_PBEsol's_shift_eV": {"initial_state": 0.0, "final_state": 0.0}}], "agreement_of_the_functionals_on_those_shifts": {"margin": 0.1, "all methods": {"on_each_atom's_sign": {"agree": 1, "disagree": 0, "too_close_to_tell": 4}, "on_each_pair's_order": {"agree": 4, "disagree": 0, "too_close_to_tell": 6}}, "r²SCAN against HSE06": {"on_each_atom's_sign": {"agree": 1, "disagree": 0, "too_close_to_tell": 4}, "on_each_pair's_order": {"agree": 4, "disagree": 0, "too_close_to_tell": 6}, "mean_difference": 0.002, "mean_absolute_difference_as_percent_of_the_mean_size": null, "mean_absolute_difference_in_changes_between_atoms_as_percent_of_their_mean_size": null}, "PBEsol against HSE06": {"on_each_atom's_sign": {"agree": 1, "disagree": 0, "too_close_to_tell": 4}, "on_each_pair's_order": {"agree": 4, "disagree": 0, "too_close_to_tell": 6}, "mean_difference": 0.002, "mean_absolute_difference_as_percent_of_the_mean_size": null, "mean_absolute_difference_in_changes_between_atoms_as_percent_of_their_mean_size": null}}, "PBEsol's initial-state shifts of all the Ge atoms, with no hole": [{"layer": "Si₀.₇₅Ge₀.₂₅", "bonded_to": "two Ge and two Si", "atoms": 2, "mean_eV": 0.03, "range_eV": [0.01, 0.05]}, {"layer": "Si₀.₇₅Ge₀.₂₅", "bonded_to": "three Si and one Ge", "atoms": 10, "mean_eV": 0.0, "range_eV": [-0.05, 0.04]}, {"layer": "Si₀.₇₅Ge₀.₂₅", "bonded_to": "four Si", "atoms": 12, "mean_eV": -0.04, "range_eV": [-0.16, 0.13]}], "median minutes for one hole on 32 CPUs, with each functional starting from the last one's orbitals": {"PBEsol": 4.0, "r²SCAN": 5.2, "HSE06": 27.4}, "run_times": ["single points of the ground state in VASP, in PBEsol, then r²SCAN, then HSE06 (231 atoms): 2,427 s on 32 vCPUs (AMD EPYC).", "single points with a core hole in VASP, in PBEsol, then r²SCAN, then HSE06, 5 runs (231 atoms): 1,558 to 2,852 s each on 32 vCPUs (AMD EPYC, Intel Xeon)."]}